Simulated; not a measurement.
{"formula": "RaZnAsF", "space_group": "P4/nmm", "property": "phonon spectrum", "method": {"name": "harmonic phonons by finite displacements in r²SCAN", "program": "The DFT code for the forces and phonopy 4.13 for the interpolation, with our own scripts for the force constants and sums", "known_error": "In our tests of r²SCAN on insulators without moments, the highest optical frequency at Γ, without any longitudinal shift, was typically 1.3% from the measured one (91 crystals) and the entropy at 298 K 1.2% (62), with nine in ten within about 6 and 4%, but one soft polar mode was 30% too low."}, "notes": ["The force constants are from frozen waves at 6 distinct wavevectors, on a superlattice that is at least 8 Å across.", "The LO–TO splitting is from Born charges and ε∞ found by perturbation theory with r²SCAN.", "The optical frequencies at Γ are without the shift of the longitudinal modes.", "On a superlattice under 10 Å across the displacements may be off by 5% or more, since it has few of the long waves on which they rest.", "The sums over the modes are given whether or not the crystal survives to each temperature, and leave out anharmonicity and thermal expansion.", "An instability between the calculated wavevectors could be missed, as could a weak one to a uniform strain.", "The Debye temperature is that of a Debye spectrum with the same mean frequency, and can lie far from the usual one, which rests on the sound waves.", "The dispersion's lines are in the reciprocal axes of the conventional cell, and run from Γ up to the wave that doubles the primitive cell. A point with * is interpolated, which is least sure for the lowest branches, and can make a real mode imaginary. At ζ = 0 the longitudinal modes have their shift for that direction. On a superlattice under 10 Å across, a low mode with * can be off by half or more, as one was in our test of HfVGe.", "The vibrations are calculated without spin–orbit coupling, which can shift them with such heavy atoms.", "The remaining notes are on the crystal's structure and ground state.", "Nearly all the compounds of Ra from which the hull is built are copies of like elements' compounds, so a missing competing phase is likelier than usual.", "With spin–orbit coupling a gap in r²SCAN is usually too narrow, so it needn't be nearer the real one than the gap without."], "caution": "The crystal's structure or ground state is in some doubt; see the notes after the results.", "values": {"has_imaginary_modes": false, "highest_frequency_cm-1": 339, "optical_frequencies_at_gamma_cm-1": [58, 58, 62, 62, 75, 80, 80, 107, 128, 136, 136, 159, 159, 175, 190, 190, 202, 202, 246, 246, 268], "highest_longitudinal_frequency_at_gamma_cm-1": 339, "frequencies_at_zone_boundary_cm-1": {"Z": [32, 32, 37, 37, 50, 56, 72, 72, 78, 78, 118, 128, 136, 136, 159, 159, 175, 190, 190, 202, 224, 246, 246, 338], "X": [51, 51, 54, 54, 74, 74, 88, 88, 105, 105, 117, 117, 149, 149, 174, 174, 184, 184, 214, 214, 220, 220, 248, 248], "R": [54, 54, 55, 55, 74, 74, 80, 80, 106, 106, 119, 119, 149, 149, 174, 174, 184, 184, 214, 214, 220, 220, 248, 248], "A": [64, 64, 72, 72, 88, 88, 95, 95, 102, 102, 118, 118, 158, 158, 171, 171, 178, 178, 189, 189, 205, 205, 277, 277], "M": [64, 64, 72, 72, 88, 88, 95, 95, 102, 102, 118, 118, 157, 157, 171, 171, 178, 178, 188, 188, 205, 205, 279, 279]}, "dispersion_cm-1": {"(ζ, 0, 0)": {"ζ = 0": [0, 0, 0, 58, 58, 62, 62, 75, 80, 80, 107, 128, 136, 159, 159, 168, 175, 190, 202, 203, 232, 247, 247, 268], "ζ = 1/8*": [18, 24, 36, 59, 59, 63, 65, 80, 81, 88, 104, 125, 137, 158, 159, 168, 181, 193, 200, 206, 233, 245, 246, 256], "ζ = 1/4*": [35, 44, 58, 59, 60, 66, 76, 79, 95, 102, 105, 118, 140, 156, 160, 169, 187, 196, 200, 211, 230, 238, 239, 249], "ζ = 3/8*": [47, 48, 56, 58, 70, 73, 77, 95, 99, 104, 115, 117, 144, 153, 165, 173, 186, 191, 209, 215, 215, 231, 244, 249], "ζ = 1/2": [51, 51, 54, 54, 74, 74, 88, 88, 105, 105, 117, 117, 149, 149, 174, 174, 184, 184, 214, 214, 220, 220, 248, 248]}, "(ζ, ζ, 0)": {"ζ = 0": [0, 0, 0, 58, 58, 62, 62, 75, 80, 80, 107, 128, 136, 159, 159, 168, 175, 190, 202, 203, 232, 247, 247, 268], "ζ = 1/8*": [30, 33, 47, 55, 67, 67, 68, 82, 86, 90, 103, 112, 146, 157, 160, 169, 187, 187, 198, 211, 237, 238, 243, 253], "ζ = 1/4*": [46, 52, 65, 66, 81, 85, 88, 88, 96, 96, 103, 110, 152, 156, 162, 168, 182, 191, 192, 214, 216, 219, 254, 263], "ζ = 3/8*": [54, 65, 67, 79, 85, 86, 95, 97, 99, 100, 114, 119, 155, 158, 164, 170, 179, 189, 189, 191, 205, 212, 272, 274], "ζ = 1/2": [64, 64, 72, 72, 88, 88, 95, 95, 102, 102, 118, 118, 157, 157, 171, 171, 178, 178, 188, 188, 205, 205, 279, 279]}, "(0, 0, ζ)": {"ζ = 0": [0, 0, 0, 58, 58, 62, 62, 80, 80, 90, 107, 128, 136, 136, 159, 159, 175, 190, 190, 203, 224, 247, 247, 338], "ζ = 1/8*": [9, 9, 14, 55, 55, 65, 65, 80, 80, 85, 110, 128, 136, 136, 159, 159, 175, 190, 190, 202, 224, 247, 247, 338], "ζ = 1/4*": [18, 18, 27, 49, 49, 69, 69, 76, 79, 79, 114, 128, 136, 136, 159, 159, 175, 190, 190, 202, 224, 247, 247, 338], "ζ = 3/8*": [26, 26, 40, 43, 43, 66, 71, 71, 78, 78, 117, 128, 136, 136, 159, 159, 175, 191, 191, 202, 224, 246, 246, 338], "ζ = 1/2": [32, 32, 37, 37, 50, 56, 72, 72, 78, 78, 118, 128, 136, 136, 159, 159, 175, 190, 190, 202, 224, 246, 246, 338]}}, "density_of_states": {"bin_width_cm-1": 20, "percent_of_modes": [0, 2, 9, 12, 16, 11, 1, 9, 9, 11, 9, 3, 5, 3, 0, 0, 0]}, "mean_frequency_cm-1": 139, "mean_frequency_by_element_cm-1": {"Ra": 75, "Zn": 121, "As": 139, "F": 220}, "debye_temperature_of_the_mean_frequency_K": 267, "widest_gap_cm-1": 8, "branch_groups": [{"branches": 12, "range_cm-1": [0, 128], "kinetic_energy_percent": {"Ra": 48, "Zn": 32, "As": 19}}, {"branches": 12, "range_cm-1": [136, 339], "kinetic_energy_percent": {"F": 49, "As": 31, "Zn": 18}}], "zero_point_energy_meV_per_atom": 25.9, "vibrational_free_energy_meV_per_atom": {"50 K": 25, "100 K": 19, "200 K": -4, "298 K": -39, "600 K": -190, "1000 K": -449}, "vibrational_entropy_J_per_K_mol_atoms": {"50 K": 5.6, "100 K": 15.2, "200 K": 29.4, "298 K": 38.7, "600 K": 55.8, "1000 K": 68.4}, "isochoric_heat_capacity_J_per_K_mol_atoms": {"50 K": 9.7, "100 K": 17.8, "200 K": 22.6, "298 K": 23.8, "600 K": 24.7, "1000 K": 24.8}, "isochoric_specific_heat_at_298_K_J_per_g_K": 0.248, "mean_on_site_force_constant_N_per_m": {"Ra": 91, "Zn": 64, "As": 95, "F": 56}, "rms_displacement_along_one_axis_at_298_K_Å": {"Ra": 0.096, "Zn": 0.111, "As": 0.096, "F": 0.113}, "rms_displacement_along_one_axis_at_0_K_Å": {"Ra": 0.034, "Zn": 0.05, "As": 0.044, "F": 0.066}, "rms_displacement_by_axis_at_298_K_Å": {"Ra": {"c": 0.101, "perpendicular to c": 0.094}, "Zn": {"c": 0.112, "perpendicular to c": 0.11}, "As": {"c": 0.096, "perpendicular to c": 0.097}, "F": {"c": 0.12, "perpendicular to c": 0.11}}}, "structure": {"origin_choice": 2, "cell": {"a": 4.299, "c": 9.849}, "sites": [["Ra", "2c", 0.25, 0.25, 0.3326], ["Zn", "2a", 0.75, 0.25, 0], ["As", "2c", 0.25, 0.25, 0.8528], ["F", "2b", 0.75, 0.25, 0.5]], "relaxed_in": "r²SCAN", "starting_structure": "a guess, made by putting other elements into another crystal's structure, with its cell estimated from like compounds, by learned potentials and a fit to DFT's volumes"}, "ground_state": {"method": "r²SCAN", "program": "dft", "energy_above_hull_meV_per_atom": 0, "magnetic_order": "none"}, "notes_on_the_results": {"notes": ["The zone's boundary is listed only where a wave doubles the cell. The softest mode there has 85% of its kinetic energy on Ra, and moves the atoms mostly perpendicular to c.", "The remaining notes are on the crystal's structure and ground state.", "In r²SCAN, a gap as narrow as this crystal's is often half the real one, or less."]}, "run_times": {"this_property": ["r²SCAN single point (8 atoms, 512 k-points): 77 s on 4 vCPUs (Intel Xeon).", "r²SCAN single point, 23 runs: from 53 s (8 atoms, 512 k-points) to 3.7 min (16 atoms, 256 k-points) on 16 vCPUs (Intel Xeon), summing to 54 min.", "r²SCAN DFPT permittivity and Born charges with their ground state (8 atoms, 216 k-points, 288-point k-mesh for the field's response in a reduced basis, 1,584-point k-mesh for the sum of the electric susceptibility): 5.0 min on 16 vCPUs (Intel Xeon).", "phonopy, phonon spectrum and thermal properties from given force constants (8 atoms): 2 s on 4 vCPUs (Intel Xeon).", "phonopy, phonon density of states from given force constants (8 atoms): 2 s on 4 vCPUs (Intel Xeon).", "phonopy, phonon dispersion from given force constants (8 atoms): 1 s on 4 vCPUs (Intel Xeon).", "Together these used 16 vCPU-hours."]}}